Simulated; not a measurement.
{"series": "Guests on sites of In at the I2 stacking fault on (0 0 0 1) in wurtzite InN", "what_changes": "the guest", "about": "These values are gathered from the members' own records, and the series may have further members that aren't given here. A pair of members is compared in the methods that have both. The methods disagree on it if two put it in opposite orders, each by more than any stated margin, and it's otherwise too close to tell if one is within that margin. Signs are counted likewise. A percentage is null where the mean size is within the margin. Agreement between methods doesn't show that they're right.", "quantities": [{"quantity": "the segregation energy on the site nearest the fault's middle, in eV", "methods_and_checks": [{"for": ["Be on a site of In, at a charge of −1", "Mg on a site of In, at a charge of −1", "Ca on a site of In, at a charge of −1", "Mn on a site of In, at a charge of −1", "Zn on a site of In, at a charge of −1"], "about": "Each energy is against a site far from the fault, and is negative where the fault binds the guest. The fault is polar: in r²SCAN an electron's potential energy steps by −0.19 eV across it, as the height rises towards the cation face. So a negative guest lies 0.190 eV higher anywhere below the fault, until free carriers screen the step. Its energies are shifted to count from the crystal on the other side, with the repeated cell's own field taken out. Every method takes r²SCAN's step, so they agree more than they otherwise would. r²SCAN relaxed a member in the DFT code, with plane waves and PAW, and any other functional is a single point on that structure, scaled to its own volume but for HSE06 and TASK. No segregation energy has been checked against a measurement."}, {"for": ["B on a site of In, neutral", "Al on a site of In, neutral", "Sc on a site of In, neutral", "Fe on a site of In, neutral", "Ga on a site of In, neutral", "Y on a site of In, neutral", "Tl on a site of In, neutral"], "about": "Each energy is against a site far from the fault, and is negative where the fault binds the guest. r²SCAN relaxed a member in the DFT code, with plane waves and PAW, and any other functional is a single point on that structure, scaled to its own volume but for HSE06 and TASK. No segregation energy has been checked against a measurement."}, {"for": ["C on a site of In, at a charge of +1", "Si on a site of In, at a charge of +1", "Ti on a site of In, at a charge of +1", "Ge on a site of In, at a charge of +1", "Zr on a site of In, at a charge of +1", "Sn on a site of In, at a charge of +1"], "about": "Each energy is against a site far from the fault, and is negative where the fault binds the guest. The fault is polar: in r²SCAN an electron's potential energy steps by −0.19 eV across it, as the height rises towards the cation face. So a positive guest lies 0.190 eV higher anywhere above the fault, until free carriers screen the step. Its energies are shifted to count from the crystal on the other side, with the repeated cell's own field taken out. Every method takes r²SCAN's step, so they agree more than they otherwise would. r²SCAN relaxed a member in the DFT code, with plane waves and PAW, and any other functional is a single point on that structure, scaled to its own volume but for HSE06 and TASK. No segregation energy has been checked against a measurement."}, {"for": ["As on a site of In, at a charge of +2", "Sb on a site of In, at a charge of +2"], "about": "Each energy is against a site far from the fault, and is negative where the fault binds the guest. The fault is polar: in r²SCAN an electron's potential energy steps by −0.19 eV across it, as the height rises towards the cation face. So a guest of charge +2 lies 0.380 eV higher anywhere above the fault, until free carriers screen the step. Its energies are shifted to count from the crystal on the other side, with the repeated cell's own field taken out. Every method takes r²SCAN's step, so they agree more than they otherwise would. r²SCAN relaxed a member in the DFT code, with plane waves and PAW, and any other functional is a single point on that structure, scaled to its own volume but for HSE06 and TASK. No segregation energy has been checked against a measurement."}], "members": [{"member": "Be on a site of In, at a charge of −1", "r2SCAN": 0.119, "HSE06": 0.128, "PBEsol": 0.112}, {"member": "B on a site of In, neutral", "note": "The lowest form found isn't the same at every site, so a lower one may have been missed at some. The guest or a neighbour lies off its site at the reference, and some sites have another form or direction, which feels its images differently. In five such cases, the DFT code's r²SCAN energies in a cell with twice the sites differed by 0.01 to 0.04 eV (2 to 28%) at the main site, and by up to 0.09 eV at others.", "r2SCAN": 0.058, "HSE06": 0.134, "PBEsol": -0.136}, {"member": "C on a site of In, at a charge of +1", "r2SCAN": 0.292, "HSE06": 0.344, "PBEsol": 0.275}, {"member": "Mg on a site of In, at a charge of −1", "r2SCAN": 0.112, "HSE06": 0.112, "PBEsol": 0.109}, {"member": "Al on a site of In, neutral", "r2SCAN": 0.031, "HSE06": 0.036, "PBEsol": 0.024}, {"member": "Si on a site of In, at a charge of +1", "r2SCAN": 0.125, "HSE06": 0.132, "PBEsol": 0.117}, {"member": "Ca on a site of In, at a charge of −1", "r2SCAN": 0.128, "HSE06": 0.121, "PBEsol": 0.13}, {"member": "Sc on a site of In, neutral", "r2SCAN": 0.05, "HSE06": 0.05, "PBEsol": 0.05}, {"member": "Ti on a site of In, at a charge of +1", "r2SCAN": 0.143, "HSE06": 0.143, "PBEsol": 0.141}, {"member": "Mn on a site of In, at a charge of −1", "r2SCAN": 0.068, "HSE06": 0.073, "PBEsol": 0.064}, {"member": "Fe on a site of In, neutral", "r2SCAN": 0.014, "HSE06": 0.023, "PBEsol": 0.004}, {"member": "Zn on a site of In, at a charge of −1", "r2SCAN": 0.086, "HSE06": 0.09, "PBEsol": 0.083}, {"member": "Ga on a site of In, neutral", "r2SCAN": 0.02, "HSE06": 0.024, "PBEsol": 0.016}, {"member": "Ge on a site of In, at a charge of +1", "r2SCAN": 0.124, "HSE06": 0.13, "PBEsol": 0.119}, {"member": "As on a site of In, at a charge of +2", "r2SCAN": 0.214, "HSE06": 0.221, "PBEsol": 0.21}, {"member": "Y on a site of In, neutral", "r2SCAN": 0.066, "HSE06": 0.061, "PBEsol": 0.066}, {"member": "Zr on a site of In, at a charge of +1", "r2SCAN": 0.173, "HSE06": 0.172, "PBEsol": 0.172}, {"member": "Sn on a site of In, at a charge of +1", "r2SCAN": 0.112, "HSE06": 0.115, "PBEsol": 0.111}, {"member": "Sb on a site of In, at a charge of +2", "r2SCAN": 0.21, "HSE06": 0.214, "PBEsol": 0.209}, {"member": "Tl on a site of In, neutral", "r2SCAN": -0.043, "HSE06": -0.041, "PBEsol": -0.036}], "agreement": {"margin": 0.01, "all methods": {"on_each_member's_sign": {"agree": 18, "disagree": 1, "too_close_to_tell": 1}, "on_each_pair's_order": {"agree": 156, "disagree": 12, "too_close_to_tell": 22}}, "HSE06 against r2SCAN": {"on_each_member's_sign": {"agree": 20, "disagree": 0}, "on_each_pair's_order": {"agree": 165, "disagree": 4, "too_close_to_tell": 21}, "mean_difference": 0.009, "mean_absolute_difference_as_percent_of_the_mean_size": 9.4, "mean_absolute_difference_in_changes_between_members_as_percent_of_their_mean_size": 17.7}, "PBEsol against r2SCAN": {"on_each_member's_sign": {"agree": 18, "disagree": 1, "too_close_to_tell": 1}, "on_each_pair's_order": {"agree": 166, "disagree": 4, "too_close_to_tell": 20}, "mean_difference": -0.0131, "mean_absolute_difference_as_percent_of_the_mean_size": 12.8, "mean_absolute_difference_in_changes_between_members_as_percent_of_their_mean_size": 27.0}}}, {"quantity": "the segregation energy on the next site, 2.5 Å from the fault's middle, in eV", "methods_and_checks": [{"for": ["Be on a site of In, at a charge of −1", "Mg on a site of In, at a charge of −1", "Ca on a site of In, at a charge of −1", "Mn on a site of In, at a charge of −1", "Zn on a site of In, at a charge of −1"], "about": "Each energy is against a site far from the fault, and is negative where the fault binds the guest. The fault is polar: in r²SCAN an electron's potential energy steps by −0.19 eV across it, as the height rises towards the cation face. So a negative guest lies 0.190 eV higher anywhere below the fault, until free carriers screen the step. Its energies are shifted to count from the crystal on the other side, with the repeated cell's own field taken out. Every method takes r²SCAN's step, so they agree more than they otherwise would. r²SCAN relaxed a member in the DFT code, with plane waves and PAW, and any other functional is a single point on that structure, scaled to its own volume but for HSE06 and TASK. No segregation energy has been checked against a measurement."}, {"for": ["B on a site of In, neutral", "Al on a site of In, neutral", "Sc on a site of In, neutral", "Fe on a site of In, neutral", "Ga on a site of In, neutral", "Y on a site of In, neutral", "Tl on a site of In, neutral"], "about": "Each energy is against a site far from the fault, and is negative where the fault binds the guest. r²SCAN relaxed a member in the DFT code, with plane waves and PAW, and any other functional is a single point on that structure, scaled to its own volume but for HSE06 and TASK. No segregation energy has been checked against a measurement."}, {"for": ["C on a site of In, at a charge of +1", "Si on a site of In, at a charge of +1", "Ti on a site of In, at a charge of +1", "Ge on a site of In, at a charge of +1", "Zr on a site of In, at a charge of +1", "Sn on a site of In, at a charge of +1"], "about": "Each energy is against a site far from the fault, and is negative where the fault binds the guest. The fault is polar: in r²SCAN an electron's potential energy steps by −0.19 eV across it, as the height rises towards the cation face. So a positive guest lies 0.190 eV higher anywhere above the fault, until free carriers screen the step. Its energies are shifted to count from the crystal on the other side, with the repeated cell's own field taken out. Every method takes r²SCAN's step, so they agree more than they otherwise would. r²SCAN relaxed a member in the DFT code, with plane waves and PAW, and any other functional is a single point on that structure, scaled to its own volume but for HSE06 and TASK. No segregation energy has been checked against a measurement."}, {"for": ["As on a site of In, at a charge of +2", "Sb on a site of In, at a charge of +2"], "about": "Each energy is against a site far from the fault, and is negative where the fault binds the guest. The fault is polar: in r²SCAN an electron's potential energy steps by −0.19 eV across it, as the height rises towards the cation face. So a guest of charge +2 lies 0.380 eV higher anywhere above the fault, until free carriers screen the step. Its energies are shifted to count from the crystal on the other side, with the repeated cell's own field taken out. Every method takes r²SCAN's step, so they agree more than they otherwise would. r²SCAN relaxed a member in the DFT code, with plane waves and PAW, and any other functional is a single point on that structure, scaled to its own volume but for HSE06 and TASK. No segregation energy has been checked against a measurement."}], "members": [{"member": "Be on a site of In, at a charge of −1", "r2SCAN": 0.202, "HSE06": 0.212, "PBEsol": 0.189}, {"member": "B on a site of In, neutral", "note": "The lowest form found isn't the same at every site, so a lower one may have been missed at some. The guest or a neighbour lies off its site at the reference, and some sites have another form or direction, which feels its images differently. In five such cases, the DFT code's r²SCAN energies in a cell with twice the sites differed by 0.01 to 0.04 eV (2 to 28%) at the main site, and by up to 0.09 eV at others.", "r2SCAN": 0.043, "HSE06": 0.113, "PBEsol": -0.153}, {"member": "C on a site of In, at a charge of +1", "r2SCAN": 0.186, "HSE06": 0.227, "PBEsol": 0.172}, {"member": "Mg on a site of In, at a charge of −1", "r2SCAN": 0.191, "HSE06": 0.194, "PBEsol": 0.183}, {"member": "Al on a site of In, neutral", "r2SCAN": 0.022, "HSE06": 0.024, "PBEsol": 0.015}, {"member": "Si on a site of In, at a charge of +1", "r2SCAN": 0.034, "HSE06": 0.034, "PBEsol": 0.03}, {"member": "Ca on a site of In, at a charge of −1", "r2SCAN": 0.18, "HSE06": 0.182, "PBEsol": 0.18}, {"member": "Sc on a site of In, neutral", "r2SCAN": 0.024, "HSE06": 0.023, "PBEsol": 0.026}, {"member": "Ti on a site of In, at a charge of +1", "r2SCAN": 0.053, "HSE06": 0.049, "PBEsol": 0.057}, {"member": "Mn on a site of In, at a charge of −1", "r2SCAN": 0.159, "HSE06": 0.189, "PBEsol": 0.13}, {"member": "Fe on a site of In, neutral", "r2SCAN": 0.022, "HSE06": 0.024, "PBEsol": 0.017}, {"member": "Zn on a site of In, at a charge of −1", "r2SCAN": 0.182, "HSE06": 0.188, "PBEsol": 0.173}, {"member": "Ga on a site of In, neutral", "r2SCAN": 0.017, "HSE06": 0.019, "PBEsol": 0.012}, {"member": "Ge on a site of In, at a charge of +1", "r2SCAN": 0.033, "HSE06": 0.032, "PBEsol": 0.032}, {"member": "As on a site of In, at a charge of +2", "r2SCAN": 0.045, "HSE06": 0.041, "PBEsol": 0.048}, {"member": "Y on a site of In, neutral", "r2SCAN": 0.012, "HSE06": 0.01, "PBEsol": 0.018}, {"member": "Zr on a site of In, at a charge of +1", "r2SCAN": 0.047, "HSE06": 0.043, "PBEsol": 0.056}, {"member": "Sn on a site of In, at a charge of +1", "r2SCAN": 0.02, "HSE06": 0.017, "PBEsol": 0.023}, {"member": "Sb on a site of In, at a charge of +2", "r2SCAN": 0.035, "HSE06": 0.028, "PBEsol": 0.041}, {"member": "Tl on a site of In, neutral", "r2SCAN": -0.017, "HSE06": -0.017, "PBEsol": -0.014}], "agreement": {"margin": 0.01, "all methods": {"on_each_member's_sign": {"agree": 18, "disagree": 1, "too_close_to_tell": 1}, "on_each_pair's_order": {"agree": 128, "disagree": 15, "too_close_to_tell": 47}}, "HSE06 against r2SCAN": {"on_each_member's_sign": {"agree": 19, "disagree": 0, "too_close_to_tell": 1}, "on_each_pair's_order": {"agree": 141, "disagree": 1, "too_close_to_tell": 48}, "mean_difference": 0.0071, "mean_absolute_difference_as_percent_of_the_mean_size": 12.7, "mean_absolute_difference_in_changes_between_members_as_percent_of_their_mean_size": 20.5}, "PBEsol against r2SCAN": {"on_each_member's_sign": {"agree": 19, "disagree": 1}, "on_each_pair's_order": {"agree": 143, "disagree": 7, "too_close_to_tell": 40}, "mean_difference": -0.0128, "mean_absolute_difference_as_percent_of_the_mean_size": 21.5, "mean_absolute_difference_in_changes_between_members_as_percent_of_their_mean_size": 35.5}}}]}